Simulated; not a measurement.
{"formula": "SrB2O2(OH)4", "space_group": "C2/c", "property": "orbital make-up of the electronic states", "method": {"name": "r²SCAN, with Löwdin's projections of the states", "program": "our DFT code", "known_error": "In our tests on 61 crystals, our DFT code and VASP agreed within 0.05 eV on a centre and 1 point on a share nine times in ten, but another choice of orbitals often changes a share by 10 to 60% of itself, and typically moves a centre by 0.1 eV, or by 0.3 for an early metal's d and 0.7 for a metal's p."}, "notes": ["Our DFT code projects the states on free atoms' orbitals, made orthogonal by Löwdin's method, and our own script averages over energy, so counts and shares are approximate.", "A shell's centre is the mean energy of the middle 80% of its filled states, over all its element's atoms, and its marks are the means around their 10% and 90% points. Its count includes its share of the bonds, so a formally empty shell has one too.", "What a shell has below the lowest energy that is counted, as in the 2s bands of N, O and F, is left out, so its count can be short.", "Energies are from the valence-band top, and states are counted down to −12 eV. A shell may have gaps between its marks, so its centre is a mean and needn't be a level. Weight in a distant band can pull a mark far out, and the centre too.", "The shares of the highest filled and the lowest empty state are means over any states that are degenerate with them. Those within 0.3 eV can differ, since a flatter band nearby can outweigh that state.", "The empty d shell of Sr is projected on for the shares, and not for the counts.", "The d shell of Sr is wide enough to take in part of the neighbours' states, so its weight in the filled states can be too high.", "The remaining notes are on the crystal's structure and ground state.", "The gap in r²SCAN is typically 20 to 30% too narrow, by our tests."], "caution": "Some of these results are doubtful; see the notes after them.", "values": {"filled_shells": {"H 1s": {"electrons_per_atom": 0.4, "centre_eV": -5.84, "lower_mark_eV": -7.4, "upper_mark_eV": -2.9}, "B 2p": {"electrons_per_atom": 1.1, "centre_eV": -5.09, "lower_mark_eV": -6.9, "upper_mark_eV": -2.3}, "O 2p": {"electrons_per_atom": 5.0, "centre_eV": -2.69, "lower_mark_eV": -6.7, "upper_mark_eV": -0.4}}, "shares_within_0.3_eV_of_the_valence_band_top_percent": {"O 2p": 96, "Sr 4d": 1, "B 2p": 1, "the rest": 2}, "shares_within_0.3_eV_of_the_conduction_band_bottom_percent": {"H 1s": 22, "O 2p": 5, "Sr 4d": 4, "B 2p": 2, "the rest": 68}, "shares_of_the_highest_filled_state_percent": {"O 2p": 98, "the rest": 1}, "shares_of_the_lowest_empty_state_percent": {"H 1s": 21, "O 2p": 3, "Sr 4d": 3, "B 2p": 2, "the rest": 71}}, "structure": {"cell": {"a": 10.483, "b": 9.872, "c": 4.468, "beta": 90.76}, "sites": [["Sr", "4e", 0, 0.2084, 0.25], ["H", "8f", 0.1204, 0.476, 0.1185], ["H", "8f", 0.2053, 0.2729, 0.767], ["B", "8f", 0.2114, 0.0663, 0.6902], ["O", "8f", 0.146, 0.4199, 0.2898], ["O", "8f", 0.1481, 0.1965, 0.7808], ["O", "8f", 0.1707, 0.0435, 0.3811]], "relaxed_in": "r²SCAN", "starting_structure": "a guess, made by putting other elements into another crystal's structure, and relaxing or resizing it with learned potentials"}, "ground_state": {"method": "r²SCAN", "program": "our DFT code", "energy_above_hull_meV_per_atom": 0, "magnetic_order": "none"}, "notes_on_the_results": {"notes": ["The rest of the states lies in shells that aren't named, such as most elements' outer s, or in no orbital, as between the atoms. At the conduction-band bottom it is so large that the named shells are a poor description. Most metals' empty p shells aren't projected on, so their neighbours' counts and shares take in part of that weight."]}, "run_times": {"this_property": ["Our DFT code, r²SCAN single point with density of states, 2 runs (26 atoms, 96 k-points, 832-point k-mesh for the density of states): 40 to 46 s each on 16 vCPUs (Intel Xeon).", "Of these, the runs added for the analysis of the shells (methods run: r²SCAN) used 11 vCPU-minutes.", "Of these, the runs added for the analysis of the band edges (methods run: r²SCAN) used 12 vCPU-minutes.", "A calculation may also rest on runs that weren't added for it."]}}